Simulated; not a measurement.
{"what": "One Ar atom of 50 eV hits a free monolayer of h-BN, along the normal, as an ion from a plasma would", "aimed_at": "point 1 of an evenly scattered sequence", "series": "Other records change one of the energy, the projectile, the angle, the aim and the surface.", "method": "Born–Oppenheimer dynamics on r²SCAN forces from plane-wave PAW DFT in VASP, at a cutoff of 400 eV, with the PAW files B_GW, N_GW_new and Ar_GW, the Γ point, Gaussian smearing of 0.08 eV and no dipole correction. Our script moved the atoms by velocity Verlet, with a varying time step. The slab was relaxed in r²SCAN, to forces of 0.01 eV/Å, and starts at rest, with no thermal or zero-point motion. The Ar arrives as a neutral atom with 50 eV far from the surface, and stands for an ion that has been neutralised on its way in. Atoms over 8.1 Å to the side of the first contact have a weak friction, which takes up what would have spread sideways, unless the projectile has touched them or they're off their sites. Spin-polarised states are tried as atoms come loose. They're also tried every 70 steps while a bond is broken. Up to 32 more trials come every four steps while a recoil of B, C, N, O, S, Se, Mo or W that has been torn from its bonds has no moment, or has come back with a high spin (when a lower one is tried), and up to 20 of them every ten steps while a bond is broken and there's no spin. A torn recoil counts as loose. If a trial's state is lower, and the atom or group that gains the moment is loose, that gets the difference back as motion, having been pulled back by too high a state. Otherwise the difference is lost. Whatever comes clear of the slab is taken out of the cell, and its energy is corrected for the rest of its way by calculating it and the slab apart. The run ends 60 fs after the last atom had 1 eV or was on its way out, or at a limit of time or steps. It goes on for up to 510 fs after the hardest collision while a halogen, or a projectile heavier than He, is driven in and most of the energy is potential, since it may then rebound. If a bond has changed, or the slab has gained or lost an atom, it's then relaxed with its back held, which is a sudden quench. Any fall to another spin state that VASP made by itself, between trials, counts in the total's error.", "surface": "The sheet has the bulk crystal's lattice, and hangs free. The cell is B₇₅N₇₅, over 406 Å², and 0.0 Å thick.", "known_errors": "This is one trajectory, and no yield or mean. The first collision changes smoothly with the aim and the energy, but what leaves and what damage stays can change wholly with a shift of a few tenths of an Å, as a real surface's vibrations would bring. The surface is undamaged, where one under a plasma is soon disordered. The electrons stay in their ground state, so an ion's neutralisation energy and any heating of the electrons are left out. Along the part of its path that lies no more than 1 Å outside the slab, Lindhard and Scharff's formula puts the projectile's loss to them at 1.2 eV (2% of its energy), which is only a rough guide for so slow an atom, and ignores the slab's gap, which should lessen it. The usual cells' sizes and frictions were tested with the learned potential NEP89 and a ZBL repulsion, on 780 impacts of Ar at 25 to 75 eV on 13 surfaces, against cells of about 800 to 1,500 atoms, which for the amorphous ones were wider but no deeper. The projectile's fate was the same in 97%, and the energy that it kept differed by a mean 0.4% of the impact's. Where either cell lost an atom off its top, both lost as many in about 70%. The counts of broken bonds differed by 28% of their mean. The sheet has no substrate, which would stiffen it, and could catch or send back what passes through. This sort of impact hasn't been checked against measurements.", "depths": "Depths count down from the host's top, which is the highest atom of its own elements in the slab at rest, outside any loose molecule, and are negative above that. Bonds are judged by distance.", "first_atoms_near_the_line_of_flight_in_r²SCAN": [{"atom": "B", "depth_Å": 0.0, "off_the_line_by_Å": 0.71, "bonded_to": "3 N", "its_shortest_bond_Å": 1.44, "Bader_charge_e": 2.21}, {"atom": "N", "depth_Å": 0.0, "off_the_line_by_Å": 0.73, "bonded_to": "3 B", "its_shortest_bond_Å": 1.44, "Bader_charge_e": -2.22}, {"atom": "N", "depth_Å": 0.0, "off_the_line_by_Å": 1.87, "bonded_to": "3 B", "its_shortest_bond_Å": 1.44, "Bader_charge_e": -2.22}, {"atom": "B", "depth_Å": 0.0, "off_the_line_by_Å": 1.89, "bonded_to": "3 N", "its_shortest_bond_Å": 1.44, "Bader_charge_e": 2.22}], "the_hardest_collision": {"about": "The step with the greatest force on the projectile, before anything had left. Its potential energy counts from the slab at rest and the projectile far away, and is a single point in each method on r²SCAN's structures.", "fs": 18.0, "depth_Å": -0.95, "nearest_atom": "B", "distance_Å": 1.32, "r²SCAN_force_eV_per_Å": 50.6, "the_projectile's_kinetic_energy_eV": 19.3, "potential_energy_eV": {"r²SCAN": 21.39, "r²SCAN+rVV10": 21.24, "PBEsol": 20.22, "RPBE": 21.66}, "the_methods'_spread": "1.44 eV, which is 3% of the impact's energy"}, "afterwards": {"about": "The slab was relaxed in r²SCAN to forces of 0.05 eV/Å, which can leave a few tenths of an eV of strain. The lasting energy is that of this slab, and of each atom or group that was taken out, relaxed and at rest, over the untouched slab's and the free projectile's. The other methods' are single points on r²SCAN's structures. One k-point couples the damage to its periodic images, so each method's value includes +0.00 eV, by which a shifted 2×2 mesh changes r²SCAN's on the same structures. Places are given less the layer's own drift and ripples.", "lasting_energy_eV (negative is downhill)": {"r²SCAN": 12.75, "r²SCAN+rVV10": 12.8, "PBEsol": 13.17, "RPBE": 11.94}, "methods_on_its_sign": "they agree", "starting_places_with_no_like_atom_within_1_Å": "1 N", "net_moment_before_and_after_μB": [0.0, 1.0]}, "starting_structure": {"about": "36 atoms at and beneath the first contact, relaxed in r²SCAN. All places are in Cartesian Å, with x and y from the aim, and z from the host's top. The line of flight crosses x = y = 0 at z = 2.00.", "cell": [[18.754, -10.828, 0.0], [0.0, 21.655, 0.0], [0.0, 0.0, 14.0]], "r²SCAN_gap_on_these_k-points_eV": 5.44, "atoms": ["B 0.59 0.39 0.00", "N -0.66 -0.33 0.00", "N 1.85 -0.33 0.00", "B -0.66 -1.77 0.00", "N 0.60 1.84 0.00", "B -1.91 0.39 0.00", "B 1.85 -1.77 0.00", "N 0.60 -2.50 0.00", "B -0.65 2.56 0.00", "N -1.91 1.84 0.00", "B 3.10 0.39 0.00", "N -1.91 -2.50 0.00", "B 1.85 2.56 0.00", "N -3.16 -0.33 0.00", "N 3.10 1.84 0.00", "B -3.16 -1.77 0.00", "N 3.10 -2.50 0.00", "B 0.60 -3.94 0.00", "N -0.65 4.00 0.00", "B -3.16 2.56 0.00", "N 4.35 -0.33 0.00", "B -1.91 -3.94 0.00", "N 1.85 4.00 0.00", "B -4.41 0.39 0.00", "B 4.35 -1.77 0.00", "N -0.66 -4.66 0.00", "B 0.59 4.72 0.00", "N -4.41 1.84 0.00", "B 3.10 -3.94 0.00", "N 1.85 -4.66 0.00", "B 4.35 2.56 0.00", "N -4.41 -2.50 0.00", "B -1.91 4.72 0.00", "N -3.16 4.00 0.00", "B 5.60 0.39 0.00", "N -3.16 -4.66 0.00"]}, "run_times": ["r²SCAN relaxation in VASP (150 atoms): 1,069 s on 32 vCPUs (AMD EPYC).", "single points of a free atom or molecule in VASP, in several spin states (r²SCAN), 2 runs (1 atoms): 32 to 36 s each on 16 vCPUs (AMD EPYC).", "a leg of a r²SCAN trajectory in VASP, 5 runs (151 atoms): 2,661 to 7,670 s each on 32 vCPUs (AMD EPYC, Intel Xeon).", "single points in VASP (r²SCAN, r²SCAN+rVV10, PBEsol, RPBE), 3 runs (149 to 151 atoms): 364 to 1,068 s each on 32 vCPUs (AMD EPYC, Intel Xeon).", "single points of a free atom or molecule in VASP, in several spin states (r²SCAN, r²SCAN+rVV10, PBEsol, RPBE), 2 runs (1 atoms): 54 to 65 s each on 16 vCPUs (AMD EPYC).", "r²SCAN relaxation in VASP, after an impact (149 atoms): 3,636 s on 32 vCPUs (AMD EPYC).", "single point in VASP (r²SCAN), 2 runs (149 to 150 atoms): 691 to 984 s each on 32 vCPUs (AMD EPYC).", "r²SCAN single point in VASP, with Bader's charges by critic2 (150 atoms): 297 s on 32 vCPUs (Intel Xeon)."]}